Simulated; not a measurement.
{"material": "R3m InSe(0001) on I-42d CuInSe₂(101)", "family": "junctions of semiconductors and insulators", "design": {"substrate": "CuInSe2", "film": "InSe R3m", "fit": 1}, "method": "One abrupt interface between two stoichiometric slabs in vacuum, at 0 K, with the film strained to the substrate. Indices are on the axes of each space group's standard setting. Each crystal was relaxed beforehand in r²SCAN+rVV10 in VASP. The learned potential PET-MAD ranked its faces and endings, and with D3 chose the arrangement, and but for magnetic metals and some other magnets set the film's thinning and inner displacements and each slab's far face, which DFT holds as they are. r²SCAN+rVV10 in our DFT code (PAW, 480 eV, dipole correction) relaxed up to 6 Å on each side of the interface, and the same atoms of each slab alone, for up to three pairs of endings. The values are those of the pair with the highest work of separation less the cost of its two cuts, which is the potential's less what the bare slabs gain in DFT. Band edges are those of the unstrained bulk crystals in HSE06, plus any spin–orbit shift from r²SCAN in VASP, lined up by the atoms' potentials in each slab's middle, and followed to the interface along any field there.", "check_against_measurements": {"summary": "The valence offsets were compared with published measurements on 103 pairs, whatever face was measured, and the conduction offsets on 40, many of them derived from measured gaps. They were 0.91 and 0.93 eV off (root mean square). Half of the valence offsets were within 0.38 eV, but 19 missed by over 1 eV, and the worst by 3.9 eV. Sorted afterwards, those with a face that is said to be made neutral by a partly filled plane, or with a warning of a field, did no better than predicting no change, and those with a gap of over 6 eV were about 1.2 eV off. The work and the dipole are unchecked. About a fifth of the library was added after this comparison: most of its magnets, ordered alloys and semimetals, every crystal of over 24 atoms, and those with Pr, Nd or a noble gas.", "properties": {"valence offset": {"bar": "missed, with a mean error in a change of 0.92 eV, against a bar of 0.35 and 1.76 for predicting no change", "least_change_taken_as_resolved": "0.95 eV"}, "conduction offset": {"bar": "missed, with a mean error in a change of 0.70 eV, against a bar of 0.35 and 1.42 for predicting no change", "least_change_taken_as_resolved": "0.95 eV"}}}, "known_limit": "Our DFT code often warns that a k-mesh, which is shifted off Γ, lacks the crystal's symmetry. For 107 bulk crystals with that warning, the HSE06 gaps were within 0.1 eV of VASP's. Its effect on the slabs is untested.", "warnings": ["Nothing tests how far the two crystals would react in time, or whether this interface could be grown. Other faces, endings or oxygen contents can give very different values."], "caution": "Some of these results are doubtful; see the notes after them.", "substrate": {"formula": "CuInSe2", "space_group": "I-42d", "lattice_lengths_A": [5.786, 5.786, 11.613], "face": "(101)", "cells_in_the_ending": 1, "outer_planes_before_relaxing": "Se, In at 0.8 Å, Se at 1.5 Å, In at 2.1 Å", "on_the_relaxed_bare_face": "each element's outermost atom lies at a depth of 0.0 Å for Se, 1.4 Å for In and 3.2 Å for Cu", "hse06_gap_eV": 0.74, "r2scan_rvv10_gap_without_spin_orbit_coupling_eV": 0.03, "spin_orbit_coupling_included": true, "bare_ionisation_energy_eV": 5.65, "bare_electron_affinity_eV": 4.91}, "film": {"formula": "InSe", "space_group": "R3m", "lattice_lengths_A": [4.022, 4.022, 25.297], "face": "(0001)", "cells_in_the_ending": 1, "outer_planes_before_relaxing": "Se, In at 1.3 Å", "on_the_relaxed_bare_face": "each element's outermost atom lies at a depth of 0.0 Å for Se and 1.3 Å for In", "note": "The lattice lengths are the unstrained crystal's, and the bare levels the strained film's.", "hse06_gap_eV": 1.12, "r2scan_rvv10_gap_without_spin_orbit_coupling_eV": 0.8, "spin_orbit_coupling_included": true, "bare_ionisation_energy_eV": 5.69, "bare_electron_affinity_eV": 4.56}, "fit": "8 cells of InSe(0001) on 3 of CuInSe₂(101), with [10-10] along [11-1], in 112.6 Å² and 216 atoms; the film is strained by +2.0% and −1.5% in the plane and −0.1% along its normal", "values": {"valence_offset_eV": -0.03, "conduction_offset_eV": 0.35, "work_of_separation_J_per_m2": 0.19, "shortest_distance_across_A": 3.43, "interface_dipole_eV": 0.0, "alignment": "between types I and II, as the two valence edges are nearly level"}, "standard_errors": {"valence_offset_eV": 0.12, "conduction_offset_eV": 0.12, "interface_dipole_eV": 0.08, "shortest_distance_across_A": 0.46}, "definitions": {"valence_offset_eV": "The film's valence edge less the substrate's.", "conduction_offset_eV": "The film's conduction edge less the substrate's.", "work_of_separation_J_per_m2": "The energy to part the interface into two relaxed slabs, with the film still strained.", "shortest_distance_across_A": "The shortest distance between an atom of the substrate and one of the film.", "interface_dipole_eV": "How far joining raises the film's levels against the substrate's, from where a common vacuum level puts them.", "standard_errors": "Rough allowances for tied endings, a field in a slab, charge in r²SCAN's bands or a semimetal's gap on the k-mesh. They aren't statistical, and leave out the method's own error."}, "search": ["the learned potential PET-MAD, with D3's dispersion, relaxed 32 placings of 2 pairs of endings, and has a work of separation of 0.19 J/m² for this one", "CuInSe₂ ends, before relaxing and in one cell of its face, in Se, In at 0.8 Å, Se at 1.5 Å, In at 2.1 Å", "InSe ends, before relaxing and in one cell of its face, in Se, In at 1.3 Å"], "other_endings": ["in the same DFT with CuInSe₂ ending in Cu, Se at 0.6 Å, Cu at 1.3 Å, Se at 1.8 Å, which ranks 0.00 J/m² behind: valence offset −0.27 eV, conduction offset +0.12 eV, dipole −0.17 eV and work of separation 0.18 J/m², with a bare ionisation energy of 5.58 eV for CuInSe₂ and Se–Cu nearest across (its joined cell's furthest atom, of Cu, moved 1.22 Å; less sure, for a rearranged joined cell and a rearranged bare slab)", "another pair of endings ties with the first, in this ranking or in the potential's alone, so its values could have come first"], "bonding": "shortest distance across 3.43 Å (Se–Se, the film's atom first); contacts within 1.17 times their covalent radii and 0.7 Å of both atoms' shortest: none", "structure": {"cell_A": [[-2.893, 6.487, 0.0], [-14.465, -6.487, 0.0], [0.0, 0.0, 64.0]], "symbols": "Cu Se Cu Se In Se In Se Cu Se Cu Se In Se In Se Cu Se Cu Se In Se In Se Cu Se Cu Se In Se In Se Cu Se Cu Se In Se In Se Cu Se Cu Se In Se In Se Cu Se Cu Se In Se In Se Cu Se Cu Se In Se In Se Cu Se Cu Se In Se In Se Cu Se Cu Se In Se In Se Cu Se Cu Se In Se In Se Cu Se Cu Se In Se In Se Cu Se Cu Se In Se In Se Cu Se Cu Se In Se In Se Cu Se Cu Se In Se In Se Se In In Se Se In In Se Se In In Se Se In In Se Se In In Se Se In In Se Se In In Se Se In In Se Se In In Se Se In In Se Se In In Se Se In In Se Se In In Se Se In In Se Se In In Se Se In In Se Se In In Se Se In In Se Se In In Se Se In In Se Se In In Se Se In In Se Se In In Se Se In In Se", "substrate_atoms": 120, "positions_from_the_learned_potential_A": [[-5.79, 0.68, 7.79], [-9.96, 2.06, 7.02], [-5.49, 3.38, 8.38], [-4.48, 5.73, 8.56], [-8.8, 1.39, 9.21], [-7.14, 3.28, 10.02], [-5.81, -1.18, 10.61], [-10.12, 0.8, 11.41], [-5.79, 2.65, 11.91], [-4.51, 4.6, 12.55], [-8.68, 0.06, 13.2], [-7.23, 1.92, 13.69], [-5.79, -2.54, 14.5], [-4.16, -0.6, 15.14], [-5.79, 1.35, 15.79], [-4.34, 3.37, 16.59], [-2.89, -1.25, 17.08], [-7.41, 0.69, 17.73], [-8.68, 2.64, 18.38], [-7.23, 4.5, 18.87], [-5.79, 0.04, 19.67], [-9.95, 1.98, 20.32], [-5.79, 3.93, 20.97], [-1.45, -0.54, 21.77], [-8.68, 1.33, 22.26], [-7.41, 3.27, 22.91], [-5.79, -1.27, 23.56], [-10.13, 0.59, 24.05], [-5.79, 2.62, 24.85], [-4.16, 4.56, 25.5], [-8.68, 0.02, 26.15], [-7.25, 2.04, 26.94], [-5.77, -2.56, 27.48], [-4.5, -0.61, 28.08], [-5.95, 1.22, 28.82], [-10.26, 3.15, 29.12], [-2.86, -1.21, 30.06], [-6.96, 0.59, 30.9], [-8.26, 2.76, 30.65], [-4.45, -1.8, 31.96], [-14.46, -5.81, 7.79], [-4.18, 2.06, 7.02], [-14.17, -3.11, 8.38], [-13.16, -0.76, 8.56], [-3.01, 1.39, 9.21], [-15.82, -3.2, 10.02], [-2.91, 5.31, 10.61], [-4.33, 0.8, 11.41], [-14.47, -3.83, 11.91], [-13.19, -1.89, 12.55], [-2.89, 0.06, 13.2], [-1.45, 1.92, 13.69], [-2.89, 3.94, 14.5], [-15.74, -0.6, 15.14], [-14.47, -5.14, 15.79], [-13.02, -3.12, 16.59], [-14.47, -1.25, 17.08], [-1.62, 0.69, 17.73], [-2.89, 2.64, 18.38], [-15.91, -1.99, 18.87], [-14.47, -6.45, 19.67], [-4.16, 1.98, 20.32], [-14.47, -2.56, 20.97], [-13.02, -0.54, 21.77], [-2.89, 1.33, 22.26], [-1.62, 3.27, 22.91], [-2.89, 5.22, 23.56], [-4.34, 0.59, 24.05], [-14.47, -3.87, 24.85], [-12.84, -1.93, 25.5], [-2.89, 0.02, 26.15], [-1.46, 2.04, 26.95], [-2.87, 3.93, 27.48], [-16.07, -0.59, 28.1], [-14.63, -5.24, 28.84], [-4.48, 3.16, 29.1], [-14.44, -1.19, 30.09], [-1.2, 0.58, 30.89], [-2.48, 2.75, 30.63], [-16.02, -1.84, 31.97], [-11.57, 0.68, 7.79], [-12.86, -4.43, 7.02], [-8.38, -3.11, 8.38], [-7.37, -0.76, 8.56], [-11.69, -5.1, 9.21], [-10.03, -3.2, 10.02], [-11.59, -1.18, 10.61], [-13.01, -5.69, 11.41], [-8.68, -3.83, 11.91], [-7.41, -1.89, 12.55], [-14.47, 0.06, 13.2], [-13.02, 1.92, 13.69], [-11.57, -2.54, 14.5], [-9.95, -0.6, 15.14], [-11.57, 1.35, 15.79], [-7.23, -3.12, 16.59], [-8.68, -1.25, 17.08], [-13.19, 0.69, 17.73], [-11.57, -3.85, 18.38], [-10.13, -1.99, 18.87], [-11.57, 0.04, 19.67], [-12.84, -4.51, 20.32], [-8.68, -2.56, 20.97], [-7.23, -0.54, 21.77], [-11.57, -5.16, 22.26], [-10.3, -3.22, 22.91], [-11.57, -1.27, 23.56], [-15.91, 0.59, 24.05], [-8.68, -3.87, 24.85], [-7.06, -1.93, 25.5], [-14.47, 0.02, 26.15], [-10.14, -4.45, 26.95], [-11.56, -2.56, 27.48], [-10.28, -0.6, 28.09], [-11.75, 1.22, 28.84], [-13.15, -3.31, 29.15], [-8.62, -1.19, 30.05], [-12.77, 0.62, 30.91], [-11.15, -3.68, 30.69], [-10.19, -1.76, 31.98], [-12.22, -1.09, 56.98], [-9.92, -1.38, 55.72], [-9.92, -1.38, 52.92], [-12.59, -5.14, 51.66], [-9.93, -1.37, 48.55], [-11.25, -3.28, 47.29], [-11.25, -3.28, 44.5], [-9.94, -1.36, 43.24], [-11.26, -3.26, 40.13], [-8.95, -3.56, 38.86], [-8.59, 0.48, 36.07], [-11.28, -3.28, 34.85], [-15.84, -2.71, 56.98], [-13.53, -3.01, 55.72], [-13.54, -3.01, 52.92], [-1.74, -0.28, 51.66], [-13.55, -2.99, 48.55], [-14.86, -4.91, 47.29], [-14.87, -4.9, 44.5], [-13.55, -2.98, 43.24], [-14.88, -4.88, 40.13], [-12.58, -5.18, 38.88], [-12.18, -1.1, 36.09], [-14.86, -4.88, 34.78], [-12.58, -5.14, 56.98], [-13.17, 1.05, 55.72], [-13.18, 1.05, 52.92], [-15.84, -2.71, 51.66], [-13.19, 1.06, 48.55], [-14.5, -0.85, 47.29], [-14.5, -0.84, 44.5], [-13.19, 1.07, 43.24], [-14.51, -0.83, 40.13], [-12.21, -1.12, 38.87], [-8.93, -3.56, 36.05], [-14.49, -0.8, 34.85], [-4.99, 2.15, 56.98], [-2.69, 1.86, 55.72], [-2.69, 1.86, 52.92], [-5.36, -1.9, 51.66], [-2.7, 1.88, 48.55], [-4.01, -0.04, 47.29], [-4.02, -0.03, 44.5], [-2.71, 1.88, 43.24], [-4.03, -0.02, 40.13], [-1.72, -0.31, 38.87], [-15.82, -2.75, 36.05], [-4.02, 0.03, 34.83], [-1.73, -0.28, 56.98], [-16.79, -0.57, 55.72], [-16.8, -0.57, 52.92], [-5.0, 2.15, 51.66], [-16.81, -0.56, 48.55], [-3.65, 4.01, 47.29], [-3.66, 4.02, 44.5], [-16.81, -0.55, 43.24], [-3.67, 4.04, 40.13], [-15.83, -2.75, 38.85], [-12.6, -5.18, 36.11], [-3.68, 4.04, 34.81], [-8.61, 0.53, 56.98], [-6.3, 0.24, 55.72], [-6.31, 0.24, 52.92], [-8.97, -3.52, 51.66], [-6.32, 0.25, 48.55], [-7.63, -1.66, 47.29], [-7.63, -1.66, 44.5], [-6.32, 0.26, 43.24], [-7.64, -1.64, 40.13], [-5.34, -1.93, 38.86], [-4.98, 2.14, 36.1], [-7.62, -1.64, 34.78], [-5.35, -1.9, 56.98], [-5.94, 4.29, 55.72], [-5.95, 4.29, 52.92], [-8.61, 0.53, 51.66], [-5.96, 4.31, 48.55], [-7.27, 2.39, 47.29], [-7.27, 2.4, 44.5], [-5.96, 4.32, 43.24], [-7.28, 2.42, 40.13], [-4.98, 2.12, 38.88], [-1.71, -0.29, 36.07], [-7.28, 2.4, 34.82], [-8.97, -3.52, 56.98], [-9.56, 2.67, 55.72], [-9.56, 2.67, 52.92], [-12.23, -1.09, 51.66], [-9.57, 2.69, 48.55], [-10.89, 0.77, 47.29], [-10.89, 0.78, 44.5], [-9.58, 2.7, 43.24], [-10.9, 0.79, 40.13], [-8.6, 0.49, 38.87], [-5.33, -1.93, 36.06], [-10.88, 0.79, 34.77]], "relaxed_positions_A": [[-5.79, 0.68, 7.79], [-9.96, 2.06, 7.02], [-5.49, 3.38, 8.38], [-4.48, 5.73, 8.56], [-8.8, 1.39, 9.21], [-7.14, 3.28, 10.02], [-5.81, -1.18, 10.61], [-10.12, 0.8, 11.41], [-5.79, 2.65, 11.91], [-4.51, 4.6, 12.55], [-8.68, 0.06, 13.2], [-7.23, 1.92, 13.69], [-5.79, -2.54, 14.5], [-4.16, -0.6, 15.14], [-5.79, 1.35, 15.79], [-4.34, 3.37, 16.59], [-2.89, -1.25, 17.08], [-7.41, 0.69, 17.73], [-8.68, 2.64, 18.38], [-7.23, 4.5, 18.87], [-5.79, 0.04, 19.67], [-9.95, 1.98, 20.32], [-5.79, 3.93, 20.97], [-1.45, -0.54, 21.77], [-8.68, 1.33, 22.26], [-7.41, 3.27, 22.91], [-5.79, -1.27, 23.56], [-10.13, 0.59, 24.05], [-5.79, 2.62, 24.85], [-4.16, 4.56, 25.5], [-8.68, 0.02, 26.15], [-7.25, 2.04, 26.94], [-5.77, -2.56, 27.48], [-4.5, -0.61, 28.08], [-5.95, 1.22, 28.82], [-10.26, 3.15, 29.12], [-2.86, -1.21, 30.06], [-6.96, 0.59, 30.9], [-8.26, 2.76, 30.65], [-4.45, -1.8, 31.96], [-14.46, -5.81, 7.79], [-4.18, 2.06, 7.02], [-14.17, -3.11, 8.38], [-13.16, -0.76, 8.56], [-3.01, 1.39, 9.21], [-15.82, -3.2, 10.02], [-2.91, 5.31, 10.61], [-4.33, 0.8, 11.41], [-14.47, -3.83, 11.91], [-13.19, -1.89, 12.55], [-2.89, 0.06, 13.2], [-1.45, 1.92, 13.69], [-2.89, 3.94, 14.5], [-15.74, -0.6, 15.14], [-14.47, -5.14, 15.79], [-13.02, -3.12, 16.59], [-14.47, -1.25, 17.08], [-1.62, 0.69, 17.73], [-2.89, 2.64, 18.38], [-15.91, -1.99, 18.87], [-14.47, -6.45, 19.67], [-4.16, 1.98, 20.32], [-14.47, -2.56, 20.97], [-13.02, -0.54, 21.77], [-2.89, 1.33, 22.26], [-1.62, 3.27, 22.91], [-2.89, 5.22, 23.56], [-4.34, 0.59, 24.05], [-14.47, -3.87, 24.85], [-12.84, -1.93, 25.5], [-2.89, 0.02, 26.15], [-1.46, 2.04, 26.95], [-2.87, 3.93, 27.48], [-16.07, -0.59, 28.1], [-14.63, -5.24, 28.84], [-4.48, 3.16, 29.1], [-14.44, -1.19, 30.09], [-1.2, 0.58, 30.89], [-2.48, 2.75, 30.63], [-16.02, -1.84, 31.97], [-11.57, 0.68, 7.79], [-12.86, -4.43, 7.02], [-8.38, -3.11, 8.38], [-7.37, -0.76, 8.56], [-11.69, -5.1, 9.21], [-10.03, -3.2, 10.02], [-11.59, -1.18, 10.61], [-13.01, -5.69, 11.41], [-8.68, -3.83, 11.91], [-7.41, -1.89, 12.55], [-14.47, 0.06, 13.2], [-13.02, 1.92, 13.69], [-11.57, -2.54, 14.5], [-9.95, -0.6, 15.14], [-11.57, 1.35, 15.79], [-7.23, -3.12, 16.59], [-8.68, -1.25, 17.08], [-13.19, 0.69, 17.73], [-11.57, -3.85, 18.38], [-10.13, -1.99, 18.87], [-11.57, 0.04, 19.67], [-12.84, -4.51, 20.32], [-8.68, -2.56, 20.97], [-7.23, -0.54, 21.77], [-11.57, -5.16, 22.26], [-10.3, -3.22, 22.91], [-11.57, -1.27, 23.56], [-15.91, 0.59, 24.05], [-8.68, -3.87, 24.85], [-7.06, -1.93, 25.5], [-14.47, 0.02, 26.15], [-10.14, -4.45, 26.95], [-11.56, -2.56, 27.48], [-10.28, -0.6, 28.09], [-11.75, 1.22, 28.84], [-13.15, -3.31, 29.15], [-8.62, -1.19, 30.05], [-12.77, 0.62, 30.91], [-11.15, -3.68, 30.69], [-10.19, -1.76, 31.98], [-12.22, -1.09, 56.98], [-9.92, -1.38, 55.72], [-9.92, -1.38, 52.92], [-12.59, -5.14, 51.66], [-9.93, -1.37, 48.55], [-11.25, -3.28, 47.29], [-11.25, -3.28, 44.5], [-9.94, -1.36, 43.24], [-11.26, -3.26, 40.13], [-8.95, -3.56, 38.86], [-8.59, 0.48, 36.07], [-11.28, -3.28, 34.85], [-15.84, -2.71, 56.98], [-13.53, -3.01, 55.72], [-13.54, -3.01, 52.92], [-1.74, -0.28, 51.66], [-13.55, -2.99, 48.55], [-14.86, -4.91, 47.29], [-14.87, -4.9, 44.5], [-13.55, -2.98, 43.24], [-14.88, -4.88, 40.13], [-12.58, -5.18, 38.88], [-12.18, -1.1, 36.09], [-14.86, -4.88, 34.78], [-12.58, -5.14, 56.98], [-13.17, 1.05, 55.72], [-13.18, 1.05, 52.92], [-15.84, -2.71, 51.66], [-13.19, 1.06, 48.55], [-14.5, -0.85, 47.29], [-14.5, -0.84, 44.5], [-13.19, 1.07, 43.24], [-14.51, -0.83, 40.13], [-12.21, -1.12, 38.87], [-8.93, -3.56, 36.05], [-14.49, -0.8, 34.85], [-4.99, 2.15, 56.98], [-2.69, 1.86, 55.72], [-2.69, 1.86, 52.92], [-5.36, -1.9, 51.66], [-2.7, 1.88, 48.55], [-4.01, -0.04, 47.29], [-4.02, -0.03, 44.5], [-2.71, 1.88, 43.24], [-4.03, -0.02, 40.13], [-1.72, -0.31, 38.87], [-15.82, -2.75, 36.05], [-4.02, 0.03, 34.83], [-1.73, -0.28, 56.98], [-16.79, -0.57, 55.72], [-16.8, -0.57, 52.92], [-5.0, 2.15, 51.66], [-16.81, -0.56, 48.55], [-3.65, 4.01, 47.29], [-3.66, 4.02, 44.5], [-16.81, -0.55, 43.24], [-3.67, 4.04, 40.13], [-15.83, -2.75, 38.85], [-12.6, -5.18, 36.11], [-3.68, 4.04, 34.81], [-8.61, 0.53, 56.98], [-6.3, 0.24, 55.72], [-6.31, 0.24, 52.92], [-8.97, -3.52, 51.66], [-6.32, 0.25, 48.55], [-7.63, -1.66, 47.29], [-7.63, -1.66, 44.5], [-6.32, 0.26, 43.24], [-7.64, -1.64, 40.13], [-5.34, -1.93, 38.86], [-4.98, 2.14, 36.1], [-7.62, -1.64, 34.78], [-5.35, -1.9, 56.98], [-5.94, 4.29, 55.72], [-5.95, 4.29, 52.92], [-8.61, 0.53, 51.66], [-5.96, 4.31, 48.55], [-7.27, 2.39, 47.29], [-7.27, 2.4, 44.5], [-5.96, 4.32, 43.24], [-7.28, 2.42, 40.13], [-4.98, 2.12, 38.88], [-1.71, -0.29, 36.07], [-7.28, 2.4, 34.82], [-8.97, -3.52, 56.98], [-9.56, 2.67, 55.72], [-9.56, 2.67, 52.92], [-12.23, -1.09, 51.66], [-9.57, 2.69, 48.55], [-10.89, 0.77, 47.29], [-10.89, 0.78, 44.5], [-9.58, 2.7, 43.24], [-10.9, 0.79, 40.13], [-8.6, 0.49, 38.87], [-5.33, -1.93, 36.06], [-10.88, 0.79, 34.77]], "largest_force_eV_per_A": 0.065}, "notes_on_the_results": {"warnings": ["r²SCAN all but closes CuInSe₂'s gap, so its edges are less sure."]}, "run_times": ["structure search with the learned potential PET-MAD and D3 (216 atoms): 427 s on 16 vCPUs (AMD EPYC).", "r²SCAN+rVV10 potentials and edges of a bulk crystal in our DFT code, 2 runs (4 to 8 atoms): 8 to 10 s each on 16 vCPUs (AMD EPYC, Intel Xeon).", "HSE06 band edges of a bulk crystal in our DFT code, 2 runs (4 to 8 atoms): 13 s each on 16 vCPUs (AMD EPYC).", "r²SCAN+rVV10 relaxation of a slab in our DFT code, 5 runs (96 to 216 atoms): 89 to 909 s each on 16 vCPUs (AMD EPYC).", "r²SCAN+rVV10 single point of a slab in our DFT code, 2 runs (216 atoms): 435 to 441 s each on 60 vCPUs (Intel Xeon).", "r²SCAN+rVV10 single point of a slab in our DFT code, 3 runs (96 to 120 atoms): 146 to 321 s each on 16 vCPUs (AMD EPYC)."]}